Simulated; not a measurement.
{"film": "amorphous In–Zn oxide (In:Zn = 5:1)", "defect": "an oxygen vacancy", "series": "Oxygen vacancies in amorphous In–Zn oxide (In:Zn = 5:1), from site to site", "method": "Plane-wave PAW DFT in our DFT code, at the one k-point (¼, ¼, ¼) and at the film's own fixed lattice. r²SCAN found the structures, with the middle of a smooth cutoff at 330 eV in the searches and then at 540 eV. HSE06, DD-PBE0 and HISS are single points at those structures, at 510 eV. DD-PBE0 has 1/ε∞ = 0.244 of exact exchange, by the film's calculated ε∞, and HISS is a double range-separated hybrid. An even number of electrons was relaxed without spin, and then tested for a lower magnetic state in r²SCAN, but in the hybrids only at saddles with a narrow gap. \"HSE06, relaxed\" is no single point, but has each structure converged again in HSE06. At each charge DFT relaxed starting structures about the site, and for a full shell that stayed there a learned potential proposed more. The lowest form at the site was taken, which needn't be the lowest in the cell. Where hops were searched, it then settled, step by step, into any lower minimum that it reaches with its electrons kept, either over less than 0.2 eV or, if that minimum is no hop away, by a way no higher than its lowest hop. Values are for the settled form unless they say otherwise. A vacancy lies at that O site of the perfect film which is left over when all O are matched to those by the least movement, so it can move while trapped electrons stay on some of the same metals. An ionised one often settles at another site, and its main level then includes that move. Annealing, which wasn't done, would let an ionised one find lower sites and the glass close up further about it, and so raise its levels. A hop moves an O or H by over 1.5 Å to another site, or changes what an H is bonded to. It keeps any trapped electrons at every minimum and saddle on its way, and in r²SCAN has a barrier back of at least 0.15 eV. Its barrier is r²SCAN's highest saddle over the start, with no zero-point energy or correction for images. Where it has several, those within 0.1 eV of that one were tested too, and some lower ones, as where its prefactor is large. Its rate adds the waiting time over any of them that lengthens the wait by a quarter or more in some method. An untested one may still be the slowest. A rate is along that one way, and counts no time in any minimum but the start. A hop's end may fall further. A single hop may be undone, so these aren't the activation energies of diffusion. Climbing-image nudged elastic bands (NEBs) ran towards the likeliest neighbouring minima. A saddle was sought at each hump, and any that converged was relaxed down both sides, until saddles, or NEBs with no hump, joined the two ends, or a few rounds had run. The lowest hops found are given, with each sort of end in turn. Rates are from harmonic transition-state theory with quantum modes and no thermal expansion, times Skodje and Truhlar's tunnelling factor for a parabolic barrier. A prefactor is one saddle's rate divided by exp(−barrier/kT), so it includes the zero-point energy, which the barrier leaves out. Every method's rate has r²SCAN's prefactor, in which any other mode within 15 cm⁻¹ of zero counts as 15. The modes are the whole cell's, at the lower cutoff. Structures and charges are r²SCAN's. In, Ga and Zn count as bonded to O within 2.65, 2.35 and 2.5 Å, and to H within 2.45, 2.2 and 2.25. A bond to O is broken or made if it passes that by 0.15 Å on both sides. Coordinates are in Å from the O, the vacant site, the H or the middle of two H.", "film's_making": "The film is modelled by 7 cubic, periodic and stoichiometric cells of 174 atoms, with no surface and no hydrogen of their own. A learned potential cooled each from a melt, at 30 K/ps from 1,900 to 700 K, at no pressure. Most compositions were cooled more slowly, but those like this one then tend to crystallise. 1 more of this film's cells was dropped for beginning to crystallise. r²SCAN relaxed the cells to zero pressure, though a cube keeps a shear stress of about 1 GPa, and aged them: it put a vacancy (neutral, and +2) or a proton at each O, or a hydride beside each metal atom, relaxed, undid that and relaxed again, and kept any form that was over 0.04 eV lower with no O–O or metal–metal bond. A wider search can still find lower ones. A sputtered or ALD film isn't made so, and its structure may differ.", "known_errors": "At 34 sites r²SCAN's search was repeated with twice the effort and another seed. Of their 50 lowest barriers, 37 stayed within 0.05 eV. The rest moved by a median of 24%, and three several-fold, mostly as the defect began in another form. At the full cutoff and with opposite finite differences, 12 hops' r²SCAN prefactors moved by 0.08 of a decade (root mean square; 20%), but the harmonic approximation itself wasn't tested. Converged again in cells eight times as large, in r²SCAN at the lower cutoff, 61 barriers moved by 0.10 eV (root mean square; 12% of their mean), and most where the defect rearranges the film widely. Nine more had saddles whose filled level lay over r²SCAN's conduction edge or within 0.3 eV of it, and at least four of those ionised. Even with their electrons kept at the defect, the nine fell by 25% on average (17% in HSE06 at those structures), and two by over 75%. At the same structures, 31 r²SCAN barriers differed in VASP by 0.05 eV (root mean square; 6%). Against the RPA at the same structures, 36 barriers of defects with H were on average 12% lower in r²SCAN, and 7 to 8% in HSE06 and DD-PBE0, while HISS's scattered by 12%. For 24 of bare vacancies, the root mean square difference was 5% in HSE06 and DD-PBE0, 10% in r²SCAN and 14% in HISS. ", "lab_check": "We found no measured barrier or rate that is known to be this defect's, so these values are unchecked. Models of films' anneals and transistors' drift that were built on like calculations have missed their tests against measurements.", "cell": {"atoms": "In60 Zn12 O102", "side_Å": 13.25, "film's_density_g/cm³": 6.63}, "site": "cell 4, site 76 (In3), an O that was chosen at random, apart from its cell's others", "charges": [{"charge": "+2", "start": {"vacant_O_site_in_the_perfect_film": {"its_metals_(and_how_many_O_each_has)": "In at 2.04 Å (5 O), In at 2.11 Å (6 O), In at 2.15 Å (6 O)", "Bader_charge_e": -1.28, "electron's_potential_energy_over_the_mean_at_O_eV": 0.48}}, "search": "13 relaxations at neighbouring places, 17 NEBs and 15 saddles", "hops": [{"hop": "the vacancy moves", "saddles_on_the_way": 1, "film's_change": {"furthest_move": "O by 2.39 Å", "move_over_0.5_Å": "1 O and 1 Zn", "bonds_broken": "3 In–O and 1 Zn–O", "bonds_made": "2 In–O and 1 Zn–O"}, "saddle": {"its_unstable_mode_moves_most": "O", "moving_O's_metals": "In at 2.07 Å (6 O), Zn at 2.12 Å (5 O), In at 2.23 Å (6 O), In at 2.64 Å (5 O)", "atoms_within_3.5_Å_of_the_moving_O_xyz": "O 0.00 0.00 0.00; In -1.30 1.01 -1.25; Zn 0.09 0.06 2.12; In 1.13 -1.91 -0.12; O 1.93 -0.64 1.45; In 2.50 0.84 0.04; O -2.71 1.07 0.44; In -2.71 -1.06 0.53; O 0.90 0.83 -2.71; O -1.62 -0.75 -2.43; O -1.50 -1.29 2.36; O -0.64 1.89 2.43; O 2.85 -0.83 -1.20", "imaginary_wavenumber_cm⁻¹": 138}, "end": {"metals_about_the_emptied_site": "In3Zn"}, "end_over_the_start_eV": {"r²SCAN": -0.07, "HSE06": -0.13, "DD-PBE0": -0.13, "HISS": -0.23, "HSE06, relaxed": -0.12}, "barrier_eV": {"r²SCAN": 0.41, "HSE06": 0.46, "DD-PBE0": 0.46, "HISS": 0.54, "HSE06, relaxed": 0.47}, "barrier's_range_across_methods": {"eV": 0.13, "percent_of_their_mean": 29}, "zero-point_change_eV": -0.03, "rates": {"100 °C": {"prefactor_THz": 11.0, "log10_of_the_rate_per_second": {"r²SCAN": 7.6, "HSE06": 6.8, "DD-PBE0": 6.8, "HISS": 5.7, "HSE06, relaxed": 6.7}, "range_in_decades": 1.8}, "250 °C": {"prefactor_THz": 11.0, "log10_of_the_rate_per_second": {"r²SCAN": 9.1, "HSE06": 8.6, "DD-PBE0": 8.6, "HISS": 7.8, "HSE06, relaxed": 8.5}, "range_in_decades": 1.3}, "400 °C": {"prefactor_THz": 10.0, "log10_of_the_rate_per_second": {"r²SCAN": 10.0, "HSE06": 9.5, "DD-PBE0": 9.6, "HISS": 9.0, "HSE06, relaxed": 9.5}, "range_in_decades": 1.0}}}, {"hop": "the vacancy moves", "saddles_on_the_way": 1, "film's_change": {"furthest_move": "O by 3.33 Å", "move_over_0.5_Å": "3 O", "bonds_broken": "3 In–O", "bonds_made": "2 In–O and 2 Zn–O"}, "saddle": {"its_unstable_mode_moves_most": "O", "moving_O's_metals": "In at 2.08 Å (5 O), In at 2.08 Å (5 O), Zn at 2.40 Å (6 O)", "atoms_within_3.5_Å_of_the_moving_O_xyz": "O 0.00 0.00 0.00; In 0.79 -0.91 -1.69; In -1.17 1.70 -0.25; Zn -1.78 -1.61 0.03; O -0.11 -2.57 -0.61; O 0.48 2.36 -1.34; O -2.73 0.18 0.42; O 2.67 -0.20 -0.98; In 1.08 -0.86 2.56; O -0.61 -2.08 2.07; In 2.34 1.90 -0.64; O -1.33 2.30 1.70; In -2.07 0.49 2.43", "imaginary_wavenumber_cm⁻¹": 106}, "end": {"metals_about_the_emptied_site": "In3"}, "end_over_the_start_eV": {"r²SCAN": -0.77, "HSE06": -1.0, "DD-PBE0": -0.99, "HISS": -1.23, "HSE06, relaxed": -0.97}, "barrier_eV": {"r²SCAN": 0.54, "HSE06": 0.44, "DD-PBE0": 0.44, "HISS": 0.37, "HSE06, relaxed": 0.43}, "barrier's_range_across_methods": {"eV": 0.18, "percent_of_their_mean": 39}, "zero-point_change_eV": 0.01, "rates": {"100 °C": {"prefactor_THz": 9.6, "log10_of_the_rate_per_second": {"r²SCAN": 5.6, "HSE06": 7.1, "DD-PBE0": 7.0, "HISS": 8.0, "HSE06, relaxed": 7.2}, "range_in_decades": 2.4}, "250 °C": {"prefactor_THz": 11.0, "log10_of_the_rate_per_second": {"r²SCAN": 7.8, "HSE06": 8.8, "DD-PBE0": 8.8, "HISS": 9.5, "HSE06, relaxed": 8.9}, "range_in_decades": 1.7}, "400 °C": {"prefactor_THz": 12.0, "log10_of_the_rate_per_second": {"r²SCAN": 9.0, "HSE06": 9.8, "DD-PBE0": 9.8, "HISS": 10.3, "HSE06, relaxed": 9.9}, "range_in_decades": 1.3}}}, {"hop": "the vacancy moves", "saddles_on_the_way": 1, "film's_change": {"furthest_move": "O by 2.28 Å", "move_over_0.5_Å": "3 O, 1 Zn and 1 In", "bonds_broken": "2 In–O and 2 Zn–O", "bonds_made": "3 In–O and 1 Zn–O"}, "saddle": {"its_unstable_mode_moves_most": "O", "moving_O's_metals": "In at 2.03 Å (5 O), In at 2.07 Å (5 O)", "atoms_within_3.5_Å_of_the_moving_O_xyz": "O 0.00 0.00 0.00; In -0.82 0.60 1.76; In 1.09 -1.75 -0.08; O 1.01 -0.12 2.76; O 2.07 -0.91 -1.95; O -0.29 2.18 -2.02; In 2.51 0.72 1.57; O -2.55 1.56 0.78; Zn 0.74 3.01 -0.68; In -2.19 1.95 -1.22; In -2.35 -1.73 -1.29; O -2.46 0.09 -2.24; O 2.97 -1.26 0.82; O -2.21 -0.92 2.35; O -0.57 -1.89 -2.73; O 0.35 -3.24 1.27", "imaginary_wavenumber_cm⁻¹": 126}, "end": {"metals_about_the_emptied_site": "In2Zn"}, "end_over_the_start_eV": {"r²SCAN": 0.36, "HSE06": 0.36, "DD-PBE0": 0.35, "HISS": 0.3, "HSE06, relaxed": 0.36}, "barrier_eV": {"r²SCAN": 0.74, "HSE06": 0.75, "DD-PBE0": 0.75, "HISS": 0.76, "HSE06, relaxed": 0.75}, "barrier's_range_across_methods": {"eV": 0.02, "percent_of_their_mean": 3}, "zero-point_change_eV": 0.0, "rates": {"100 °C": {"prefactor_THz": 8.0, "log10_of_the_rate_per_second": {"r²SCAN": 2.9, "HSE06": 2.8, "DD-PBE0": 2.8, "HISS": 2.6, "HSE06, relaxed": 2.7}, "range_in_decades": 0.3}, "250 °C": {"prefactor_THz": 8.6, "log10_of_the_rate_per_second": {"r²SCAN": 5.8, "HSE06": 5.7, "DD-PBE0": 5.7, "HISS": 5.6, "HSE06, relaxed": 5.7}, "range_in_decades": 0.2}, "400 °C": {"prefactor_THz": 8.8, "log10_of_the_rate_per_second": {"r²SCAN": 7.4, "HSE06": 7.3, "DD-PBE0": 7.4, "HISS": 7.2, "HSE06, relaxed": 7.3}, "range_in_decades": 0.2}}}]}, {"charge": "0", "start": {"vacant_O_site_in_the_perfect_film": {"its_metals_(and_how_many_O_each_has)": "In at 2.04 Å (5 O), In at 2.11 Å (6 O), In at 2.15 Å (6 O)", "Bader_charge_e": -1.28, "electron's_potential_energy_over_the_mean_at_O_eV": 0.48}, "trapped_electrons": {"of_the_highest_filled_level": "In with 4 O has 17% (and gains 0.57 e), In with 4 O has 16% (and gains 0.49 e)", "closest_of_those_metals": "In–In at 2.93 Å, against 5.13 in the perfect film"}}, "search": "14 relaxations at neighbouring places, 9 NEBs and 12 saddles", "ionising": "It can give electrons to the conduction band. In r²SCAN the lowest such way found has its top 0.34 eV over the start. That is only an upper bound, and has no rate, since the band lies well over its true edge at this k-point.", "hops": "None with a converged saddle and its electrons trapped all the way was found within about 3.5 eV, which doesn't show that there is none."}], "note_on_the_runs": "A run of rough relaxations has up to four, with the time of all and the steps of the longest.", "run_times": ["rough r²SCAN relaxations of a search, in our DFT code, 4 runs (173 atoms): 193 to 374 s each on 8 vCPUs (AMD EPYC).", "rough r²SCAN bands, with their saddles and descents, in our DFT code, 17 runs (173 atoms): 135 to 1,407 s each on 8 vCPUs (AMD EPYC).", "r²SCAN saddle search and single point, in our DFT code, 4 runs (173 atoms): 276 to 374 s each on 8 vCPUs (AMD EPYC).", "single points in HSE06, DD-PBE0, HISS, with the search for lower states, in our DFT code, 6 runs (173 atoms): 37 to 42 s each on one H200.", "HSE06 saddle search and single point, in our DFT code, 2 runs (173 atoms): 33 to 34 s each on one H200.", "r²SCAN relaxation and single point, in our DFT code, 3 runs (173 atoms): 161 to 272 s each on 8 vCPUs (AMD EPYC).", "HSE06 relaxation and single point, in our DFT code, 3 runs (173 atoms): 19 to 23 s each on one H200.", "the whole cell's rough r²SCAN force constants, by finite differences, in our DFT code, 4 runs (173 atoms): 184 to 227 s each on one H200.", "HSE06 saddle search and single point, in our DFT code (173 atoms): 35 s on one H100.", "rough r²SCAN relaxations of a search, in our DFT code, 4 runs (173 atoms): 283 to 1,210 s each on 4 vCPUs (AMD EPYC, Intel Xeon).", "rough r²SCAN bands, with their saddles and descents, in our DFT code, 8 runs (173 atoms): 857 to 2,724 s each on 4 vCPUs (AMD EPYC, Intel Xeon).", "rough r²SCAN bands, with their saddles and descents, in our DFT code (173 atoms): 27 s on one H100."]}